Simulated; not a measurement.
{"formula": "Sr7CaRh2O12", "space_group": "R32", "property": "orbital make-up of the electronic states", "method": {"name": "r²SCAN, with Löwdin's projections of the states", "program": "our DFT code", "known_error": "In our tests on 61 crystals, our DFT code and VASP agreed within 0.05 eV on a centre and 1 point on a share nine times in ten, but another choice of orbitals often changes a share by 10 to 60% of itself, and typically moves a centre by 0.1 eV, or by 0.3 for an early metal's d and 0.7 for a metal's p."}, "notes": ["Our DFT code projects the states on free atoms' orbitals, made orthogonal by Löwdin's method, and our own script averages over energy, so counts and shares are approximate.", "A shell's centre is the mean energy of the middle 80% of its filled states, over all its element's atoms, and its marks are the means around their 10% and 90% points. Its count includes its share of the bonds, so a formally empty shell has one too.", "What a shell has below the lowest energy that is counted, as in the 2s bands of N, O and F, is left out, so its count can be short.", "Energies are from the valence-band top, and states are counted down to −12 eV. A shell may have gaps between its marks, so its centre is a mean and needn't be a level. Weight in a distant band can pull a mark far out, and the centre too.", "The shares of the highest filled and the lowest empty state are means over any states that are degenerate with them. Those within 0.3 eV can differ, since a flatter band nearby can outweigh that state.", "The rest of the states lies in shells that aren't named, such as most elements' outer s, or in no orbital, as between the atoms. Most metals' empty p shells aren't projected on, so their neighbours' counts and shares take in part of that weight.", "The empty d shells of Sr and Ca are projected on for the shares, and not for the counts.", "The d shells of Sr and Ca are wide enough to take in part of the neighbours' states, so their weight in the filled states can be too high.", "The remaining notes are on the crystal's structure and ground state.", "r²SCAN can choose the wrong magnetic order, or give one to a crystal that really has none."], "caution": "The crystal's structure or ground state is in some doubt; see the notes after the results.", "structure": {"cell": {"a": 9.723, "c": 11.646}, "sites": [["Sr", "3a", 0, 0, 0], ["Sr", "9d", 0.3672, 0, 0], ["Sr", "9e", 0.635, 0, 0.5], ["Ca", "3b", 0, 0, 0.5], ["Rh", "6c", 0, 0, 0.2536], ["O", "18f", 0.0252, 0.1828, 0.1523], ["O", "18f", 0.025, 0.8445, 0.6436]], "relaxed_in": "r²SCAN", "starting_structure": "a guess, made by putting other elements into another crystal's structure, and relaxing or resizing it with learned potentials"}, "values": {"filled_shells": {"Rh 4d": {"electrons_per_atom": 7.0, "centre_eV": -3.38, "lower_mark_eV": -5.2, "upper_mark_eV": -0.3}, "O 2p": {"electrons_per_atom": 5.2, "centre_eV": -2.66, "lower_mark_eV": -4.7, "upper_mark_eV": -1.2}}, "shares_within_0.3_eV_of_the_valence_band_top_percent": {"Rh 4d": 50, "O 2p": 43, "Sr 4d": 4, "the rest": 3}, "shares_within_0.3_eV_of_the_conduction_band_bottom_percent": {"Rh 4d": 56, "O 2p": 37, "Sr 4d": 4, "Ca 3d": 1, "the rest": 2}, "shares_of_the_highest_filled_state_percent": {"O 2p": 50, "Rh 4d": 46, "Sr 4d": 2, "the rest": 2}, "shares_of_the_lowest_empty_state_percent": {"Rh 4d": 61, "O 2p": 31, "Sr 4d": 5, "Ca 3d": 1, "the rest": 2}, "other_spins_edge_below_the_valence_band_top_eV": 0.17, "other_spins_edge_above_the_conduction_band_bottom_eV": 2.29, "top_and_bottom_have_opposite_spins": false}, "ground_state": {"method": "r²SCAN", "program": "our DFT code", "energy_above_hull_meV_per_atom": 2, "magnetic_order": "ferromagnetic"}, "notes_on_the_results": {"notes": ["The remaining notes are on the crystal's structure and ground state.", "A distortion to a lower symmetry strains the crystal by up to 0.8% and shifts atoms by up to 0.04 Å, which is averaged out in the structure that is given.", "Without a U, the gap in r²SCAN of a compound with moments on an open d shell can be several times too narrow.", "The ground state leaves out spin–orbit coupling, which is strong on Rh, and can change or remove the moments, and with them the order and any gap."]}, "run_times": {"this_property": ["Our DFT code, r²SCAN single point with density of states, 2 runs (22 atoms, 5×5×5 k-mesh, 8×8×8 k-mesh for the density of states, spin-polarised): 3.0 to 3.5 min each on 16 vCPUs (AMD EPYC).", "Of these, the runs added for the analysis of the shells (methods run: r²SCAN) used 57 vCPU-minutes.", "Of these, the runs added for the analysis of the band edges (methods run: r²SCAN) used 48 vCPU-minutes.", "A calculation may also rest on runs that weren't added for it."]}}